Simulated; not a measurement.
{"material": "I4₁/a SrZnF₄(112) on R-3m Sr₂NI(0001)", "family": "junctions of semiconductors and insulators", "design": {"substrate": "Sr2NI", "film": "SrZnF4", "fit": 1}, "method": "One abrupt interface between two stoichiometric slabs in vacuum, at 0 K, with the film strained to the substrate. Indices are on the axes of each space group's standard setting. Each crystal was relaxed beforehand in r²SCAN+rVV10 in VASP. The learned potential PET-MAD ranked its faces and endings, and with D3 chose the arrangement, and but for magnetic metals and some other magnets set the film's thinning and inner displacements and each slab's far face, which DFT holds as they are. r²SCAN+rVV10 in our DFT code (PAW, 480 eV, dipole correction) relaxed up to 6 Å on each side of the interface, and the same atoms of each slab alone, for up to three pairs of endings. The values are those of the pair with the highest work of separation less the cost of its two cuts, which is the potential's less what the bare slabs gain in DFT. Band edges are those of the unstrained bulk crystals in HSE06, plus any spin–orbit shift from r²SCAN in VASP, lined up by the atoms' potentials in each slab's middle, and followed to the interface along any field there.", "check_against_measurements": {"summary": "The valence offsets were compared with published measurements on 103 pairs, whatever face was measured, and the conduction offsets on 40, many of them derived from measured gaps. They were 0.91 and 0.93 eV off (root mean square). Half of the valence offsets were within 0.38 eV, but 19 missed by over 1 eV, and the worst by 3.9 eV. Sorted afterwards, those with a face that is said to be made neutral by a partly filled plane, or with a warning of a field, did no better than predicting no change, and those with a gap of over 6 eV were about 1.2 eV off. The work and the dipole are unchecked. About a fifth of the library was added after this comparison: most of its magnets, ordered alloys and semimetals, every crystal of over 24 atoms, and those with Pr, Nd or a noble gas.", "properties": {"valence offset": {"bar": "missed, with a mean error in a change of 0.92 eV, against a bar of 0.35 and 1.76 for predicting no change", "least_change_taken_as_resolved": "0.95 eV"}, "conduction offset": {"bar": "missed, with a mean error in a change of 0.70 eV, against a bar of 0.35 and 1.42 for predicting no change", "least_change_taken_as_resolved": "0.95 eV"}}}, "warnings": ["Sr₂NI's bare levels, and so the dipole, are those of its partly filled plane, and may be far from a real surface's.", "Nothing tests whether the two crystals would react, or whether this interface could be grown. Other faces, endings or oxygen contents can give very different values."], "caution": "Some of these results are doubtful; see the notes after them.", "substrate": {"formula": "Sr2NI", "space_group": "R-3m", "lattice_lengths_A": [4.003, 4.003, 23.135], "face": "(0001)", "cells_in_the_ending": 2, "outer_planes_before_relaxing": "I, Sr₂ at 2.5 Å", "hse06_gap_eV": 2.8, "r2scan_rvv10_gap_without_spin_orbit_coupling_eV": 2.2, "spin_orbit_coupling_included": true, "bare_ionisation_energy_eV": 5.94, "bare_electron_affinity_eV": 3.14}, "film": {"formula": "SrZnF4", "space_group": "I4_1/a", "lattice_lengths_A": [5.427, 5.427, 11.55], "face": "(112)", "cells_in_the_ending": 1, "outer_planes_before_relaxing": "F, F₂ at 0.5 Å, Sr₂Zn₂F at 1.2 Å, F at 1.6 Å", "note": "The lattice lengths are the unstrained crystal's, and the bare levels the strained film's.", "hse06_gap_eV": 7.66, "r2scan_rvv10_gap_without_spin_orbit_coupling_eV": 5.89, "spin_orbit_coupling_included": true, "bare_ionisation_energy_eV": 10.01, "bare_electron_affinity_eV": 2.35}, "fit": "1 cell of SrZnF₄(112) on 4 of Sr₂NI(0001), with [11-1] along [1-100], in 55.5 Å² and 120 atoms; the film is strained by +4.3% and +0.0% in the plane and −2.4% along its normal", "values": {"valence_offset_eV": -4.42, "conduction_offset_eV": 0.44, "work_of_separation_J_per_m2": 0.45, "shortest_distance_across_A": 2.37, "interface_dipole_eV": -0.35, "alignment": "straddling (type I), with the lower conduction edge in Sr₂NI and the higher valence edge in Sr₂NI"}, "standard_errors": {}, "definitions": {"valence_offset_eV": "The film's valence edge less the substrate's.", "conduction_offset_eV": "The film's conduction edge less the substrate's.", "work_of_separation_J_per_m2": "The energy to part the interface into two relaxed slabs, with the film still strained.", "shortest_distance_across_A": "The shortest distance between an atom of the substrate and one of the film.", "interface_dipole_eV": "How far joining raises the film's levels against the substrate's, from where a common vacuum level puts them."}, "search": ["the learned potential PET-MAD, with D3's dispersion, relaxed 32 placings, and has a work of separation of 0.52 J/m² for this one", "Sr₂NI(0001) is made neutral by a partly filled outer plane, and ends, before relaxing and in 2 cells of its face, in I, Sr₂ at 2.5 Å", "SrZnF₄ ends, before relaxing and in one cell of its face, in F, F₂ at 0.5 Å, Sr₂Zn₂F at 1.2 Å, F at 1.6 Å"], "other_endings": [], "bonding": "shortest distance across 2.37 Å (F–Sr, the film's atom first); contacts within 1.17 times their covalent radii and 0.7 Å of both atoms' shortest: F–Sr 1.8 per nm² at 2.37 Å, Zn–I 1.8 per nm² at 3.04 Å, Sr–I 3.6 per nm² at 3.24–3.49 Å", "structure": {"cell_A": [[-6.004, -3.466, 0.0], [4.003, -6.933, 0.0], [0.0, 0.0, 56.0]], "symbols": "I Sr Sr N N Sr Sr I I Sr Sr N N Sr Sr I I Sr Sr N N Sr Sr I I Sr Sr N N Sr Sr I I Sr Sr N N Sr Sr I I Sr Sr N N Sr Sr I F F F F Sr Sr Zn Zn F F F F F F F F Sr Sr Zn Zn F F F F F F F F Sr Sr Zn Zn F F F F F F F F Sr Sr Zn Zn F F F F F F F F Sr Sr Zn Zn F F F F F F F F Sr Sr Zn Zn F F F F", "substrate_atoms": 48, "positions_from_the_learned_potential_A": [[-0.03, -2.33, 6.96], [-1.96, -3.44, 9.39], [-0.06, -0.03, 9.32], [1.98, -8.1, 10.71], [-3.99, -4.61, 10.66], [-4.02, -2.32, 11.98], [0.01, -2.3, 12.0], [-6.0, -3.47, 14.52], [-2.0, -3.47, 14.52], [-2.0, -1.16, 17.06], [-4.0, -4.62, 17.06], [0.0, -2.31, 18.37], [-4.0, -2.31, 18.37], [-2.0, -3.47, 19.69], [-6.0, -3.47, 19.69], [-4.0, -4.62, 22.23], [-2.0, -1.16, 22.23], [-0.0, -2.32, 24.76], [-0.03, -9.22, 24.79], [-3.99, -6.92, 26.08], [-2.01, -3.47, 26.08], [-0.03, -4.62, 27.44], [-3.97, -4.64, 27.32], [0.13, -2.09, 29.64], [1.97, -5.79, 6.96], [0.04, -6.91, 9.39], [1.94, -3.5, 9.32], [-0.02, -4.63, 10.71], [-1.98, -8.08, 10.66], [-2.01, -5.79, 11.98], [2.01, -5.77, 12.0], [-4.0, -6.93, 14.52], [-0.0, -6.93, 14.52], [-0.0, -4.62, 17.06], [-2.0, -8.09, 17.06], [2.0, -5.78, 18.37], [-2.0, -5.78, 18.37], [0.0, -6.93, 19.69], [-4.0, -6.93, 19.69], [-2.0, -8.09, 22.23], [-0.0, -4.62, 22.23], [2.01, -5.76, 24.8], [-1.98, -5.8, 24.77], [0.01, -0.03, 26.05], [-0.01, -6.93, 26.04], [2.03, -8.06, 27.35], [-2.04, -8.02, 27.55], [1.75, -5.94, 29.83], [0.2, -0.52, 49.04], [-0.67, -6.86, 48.14], [-3.98, -6.5, 48.47], [-2.33, -3.95, 48.08], [-0.27, -2.44, 47.82], [-0.55, -9.47, 47.76], [1.19, -6.24, 47.2], [-2.35, -5.87, 47.81], [1.57, -8.11, 47.36], [3.04, -5.59, 47.0], [0.19, -4.66, 46.83], [-4.87, -4.54, 46.36], [-2.27, -6.22, 45.9], [-1.14, -2.47, 45.3], [-0.38, -8.79, 45.39], [1.23, -6.43, 45.05], [-2.73, -8.28, 44.66], [-0.8, -4.82, 44.58], [-4.9, -4.93, 44.48], [1.36, -8.37, 44.71], [1.26, -3.37, 44.19], [-3.15, -4.32, 43.86], [-0.21, -0.19, 43.84], [-1.19, -6.91, 43.31], [-2.55, -1.63, 42.8], [2.48, -4.89, 42.26], [-0.59, -4.23, 42.25], [-4.95, -5.24, 41.8], [-2.94, -3.73, 41.5], [3.03, -7.22, 41.48], [-1.02, -7.26, 41.42], [1.12, -3.69, 41.56], [-0.96, -9.18, 41.18], [0.69, -6.72, 40.74], [-2.37, -6.06, 40.72], [-1.36, -2.38, 40.19], [1.29, -4.04, 39.68], [-3.69, -3.82, 39.14], [3.25, -6.64, 39.13], [-1.11, -7.64, 38.68], [0.9, -6.13, 38.38], [-3.13, -6.16, 38.36], [-1.19, -2.73, 38.3], [-1.04, -9.56, 38.45], [-1.12, -4.65, 38.06], [0.53, -2.19, 37.62], [-2.54, -1.53, 37.6], [2.48, -4.79, 37.07], [-4.87, -2.98, 36.56], [0.1, -6.24, 36.03], [-2.95, -5.65, 35.94], [-1.38, -3.07, 35.6], [0.69, -1.56, 35.34], [0.64, -8.51, 35.22], [2.59, -4.95, 35.16], [-1.21, -4.98, 35.41], [2.66, -6.95, 34.83], [-1.67, -8.05, 34.45], [0.99, -3.94, 34.68], [-3.78, -3.65, 33.98], [-1.14, -5.45, 33.49], [-0.36, -1.78, 33.08], [0.83, -7.72, 32.73], [2.34, -5.2, 32.83], [-1.65, -7.39, 32.05], [0.23, -3.94, 32.31], [-3.76, -4.07, 32.11], [2.7, -7.1, 32.67], [-3.74, -6.02, 32.13], [-2.1, -3.86, 31.26], [-1.41, -9.94, 31.83], [-1.57, -6.93, 29.58]], "relaxed_positions_A": [[-0.03, -2.33, 6.96], [-1.96, -3.44, 9.39], [-0.06, -0.03, 9.32], [1.98, -8.1, 10.71], [-3.99, -4.61, 10.66], [-4.02, -2.32, 11.98], [0.01, -2.3, 12.0], [-6.0, -3.47, 14.52], [-2.0, -3.47, 14.52], [-2.0, -1.16, 17.06], [-4.0, -4.62, 17.06], [0.0, -2.31, 18.37], [-4.0, -2.31, 18.37], [-2.0, -3.47, 19.69], [-6.0, -3.47, 19.69], [-4.0, -4.62, 22.23], [-2.0, -1.16, 22.23], [0.01, -2.32, 24.75], [-0.02, -9.21, 24.77], [-3.99, -6.92, 26.08], [-1.99, -3.47, 26.08], [-0.01, -4.62, 27.41], [-3.97, -4.63, 27.29], [0.16, -2.07, 29.67], [1.97, -5.79, 6.96], [0.04, -6.91, 9.39], [1.94, -3.5, 9.32], [-0.02, -4.63, 10.71], [-1.98, -8.08, 10.66], [-2.01, -5.79, 11.98], [2.01, -5.77, 12.0], [-4.0, -6.93, 14.52], [0.0, -6.93, 14.52], [0.0, -4.62, 17.06], [-2.0, -8.09, 17.06], [2.0, -5.78, 18.37], [-2.0, -5.78, 18.37], [0.0, -6.93, 19.69], [-4.0, -6.93, 19.69], [-2.0, -8.09, 22.23], [0.0, -4.62, 22.23], [2.02, -5.75, 24.78], [-1.97, -5.79, 24.75], [0.02, -0.02, 26.06], [0.0, -6.91, 26.06], [2.04, -8.06, 27.34], [-2.02, -8.02, 27.52], [1.71, -5.97, 29.9], [0.2, -0.52, 49.02], [-0.67, -6.86, 48.12], [-3.99, -6.51, 48.45], [-2.33, -3.95, 48.06], [-0.27, -2.45, 47.8], [-0.55, -9.47, 47.74], [1.19, -6.25, 47.18], [-2.35, -5.88, 47.8], [1.57, -8.11, 47.34], [3.04, -5.59, 46.98], [0.19, -4.67, 46.81], [-4.87, -4.55, 46.34], [-2.27, -6.23, 45.88], [-1.14, -2.47, 45.28], [-0.38, -8.79, 45.38], [1.23, -6.43, 45.03], [-2.73, -8.29, 44.64], [-0.8, -4.83, 44.56], [-4.9, -4.93, 44.46], [1.36, -8.38, 44.7], [1.26, -3.37, 44.17], [-3.15, -4.32, 43.84], [-0.21, -0.19, 43.83], [-1.2, -6.91, 43.29], [-2.55, -1.64, 42.78], [2.47, -4.89, 42.24], [-0.6, -4.24, 42.23], [-4.95, -5.24, 41.79], [-2.94, -3.73, 41.48], [3.03, -7.22, 41.46], [-1.02, -7.26, 41.4], [1.12, -3.69, 41.55], [-0.96, -9.18, 41.16], [0.69, -6.73, 40.72], [-2.37, -6.06, 40.71], [-1.36, -2.39, 40.17], [1.29, -4.04, 39.66], [-3.69, -3.83, 39.12], [3.24, -6.64, 39.11], [-1.11, -7.64, 38.67], [0.9, -6.14, 38.36], [-3.13, -6.16, 38.35], [-1.19, -2.74, 38.28], [-1.04, -9.56, 38.43], [-1.12, -4.65, 38.04], [0.53, -2.2, 37.6], [-2.54, -1.54, 37.59], [2.48, -4.79, 37.05], [-4.88, -2.98, 36.54], [0.07, -6.26, 36.05], [-2.97, -5.62, 35.96], [-1.4, -3.08, 35.63], [0.67, -1.56, 35.3], [0.63, -8.51, 35.18], [2.57, -4.99, 35.12], [-1.22, -4.98, 35.4], [2.65, -6.97, 34.85], [-1.68, -8.03, 34.46], [0.96, -3.95, 34.71], [-3.78, -3.66, 33.99], [-1.14, -5.47, 33.5], [-0.43, -1.78, 33.08], [0.8, -7.73, 32.74], [2.32, -5.22, 32.89], [-1.68, -7.4, 32.03], [0.21, -3.95, 32.31], [-3.8, -4.09, 32.11], [2.65, -7.11, 32.56], [-3.77, -6.04, 32.24], [-2.12, -3.89, 31.29], [-1.43, -9.94, 31.86], [-1.62, -6.98, 29.61]], "largest_force_eV_per_A": 0.075}, "notes_on_the_results": {"known_limit": "The crystals have begun to react or mix, which the values include, where atoms have lost at least half of their shortest bonds to their own crystal and are bonded to the other: 1 F of SrZnF₄ (from Sr to Sr). Our DFT code often warns that a k-mesh, which is shifted off Γ, lacks the crystal's symmetry. For 107 bulk crystals with that warning, the HSE06 gaps were within 0.1 eV of VASP's. Its effect on the slabs is untested.", "warnings": ["The joined cell has rearranged, moving an atom of F in SrZnF₄ by 2.3 Å, and another search could end elsewhere."]}, "run_times": ["structure search with the learned potential PET-MAD and D3 (120 atoms): 281 s on 16 vCPUs (AMD EPYC).", "r²SCAN+rVV10 potentials and edges of a bulk crystal in our DFT code, 2 runs (4 to 12 atoms): 5 to 11 s each on 16 vCPUs (AMD EPYC, Intel Xeon).", "HSE06 band edges of a bulk crystal in our DFT code, 2 runs (4 to 12 atoms): 7 to 19 s each on 16 vCPUs (AMD EPYC).", "r²SCAN+rVV10 relaxation of a slab in our DFT code, 3 runs (48 to 120 atoms): 35 to 197 s each on 16 vCPUs (AMD EPYC, Intel Xeon).", "r²SCAN+rVV10 single point of a slab in our DFT code, 3 runs (48 to 120 atoms): 46 to 161 s each on 16 vCPUs (AMD EPYC)."]}